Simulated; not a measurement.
{"series": "Adsorption of the compounds MCl4 on fluorinated α-Al₂O₃(1-102), with 8.2 terminal F and 8.2 bridging F per nm²", "what_changes": "the central atom M", "about": "These values are gathered from the members' own records, and the series may have further members that aren't given here. A pair of members is compared in the methods that have both. The methods disagree on it if two put it in opposite orders, each by more than any stated margin, and it's otherwise too close to tell if one is within that margin. Signs are counted likewise. A percentage is null where the mean size is within the margin. Agreement between methods doesn't show that they're right.", "quantities": [{"quantity": "adsorption energy, in eV", "methods_and_checks": ["Plane-wave PAW DFT, with one adsorbate in a periodic slab's cell. A learned potential proposed the poses, r²SCAN+rVV10 relaxed the best, and the other functionals took its lowest structure, which they relaxed again on metals and left as it was elsewhere, so another form may be lower in them. Each value is for the lowest structure found in which the adsorbate stays whole, counted from the clean slab and the free adsorbate, and is negative for binding. A member that reacted in every start, or in effect in its lowest structure, is missing. Reactions weren't searched for and no barrier was calculated, so a member with no remark on a lower product may be only metastable too. Members can also differ in their cell, as each one's coverage shows, and unlike surfaces in their slab's thickness and in how fully they're ended."], "members": [{"member": "SiCl4", "note": "0.8 per nm²; Cl bonded to the surface's Al at 2.35 Å, reaching below the outermost atoms; counted from another form of the clean slab, 0.12 eV below its first in r²SCAN+rVV10; counted from a metastable form of the clean slab; the search also met a lower product of a reaction, at -1.90 eV in r²SCAN+rVV10; its class is unchecked against measurements", "r²SCAN+rVV10": -1.33, "rev-vdW-DF2": -1.13, "RPBE-D3": -1.0, "HSE06-D3": -1.42, "ωB97M-V": -1.34}, {"member": "TiCl4", "note": "0.8 per nm²; Ti bonded to the surface's F at 2.05 Å, with 1 Al–F bond of the slab opened, reaching below the outermost atoms; counted from another form of the clean slab, 0.12 eV below its first in r²SCAN+rVV10; counted from a metastable form of the clean slab; the search also met a lower product of a reaction, at -2.42 eV in r²SCAN+rVV10; its class is unchecked against measurements", "r²SCAN+rVV10": -1.68, "rev-vdW-DF2": -1.3, "RPBE-D3": -1.05, "HSE06-D3": -1.72, "ωB97M-V": -1.65}, {"member": "ZrCl4", "note": "0.8 per nm²; Zr bonded to the surface's F at 2.23 Å, with 1 Zr–Cl bond much stretched, with 2 Al–O and 1 Al–F bonds of the slab opened; counted from a metastable form of the clean slab; its class is unchecked against measurements; its own record has a doubt", "r²SCAN+rVV10": -1.92, "rev-vdW-DF2": -1.57, "RPBE-D3": -1.41, "HSE06-D3": -1.94, "ωB97M-V": -1.98}, {"member": "HfCl4", "note": "0.8 per nm²; Hf bonded to the surface's F at 2.19 Å, with 1 Hf–Cl bond much stretched, with 2 Al–O and 1 Al–F bonds of the slab opened; counted from a metastable form of the clean slab; the search also met a lower product of a reaction, at -2.08 eV in r²SCAN+rVV10; its class is unchecked against measurements; its own record has a doubt", "r²SCAN+rVV10": -1.85, "rev-vdW-DF2": -1.48, "RPBE-D3": -1.29, "HSE06-D3": -1.86, "ωB97M-V": -1.91}], "agreement": {"margin": 0.05, "all methods": {"on_each_member's_sign": {"agree": 4, "disagree": 0}, "on_each_pair's_order": {"agree": 5, "disagree": 0, "too_close_to_tell": 1}}, "rev-vdW-DF2 against r²SCAN+rVV10": {"on_each_member's_sign": {"agree": 4, "disagree": 0}, "on_each_pair's_order": {"agree": 6, "disagree": 0}, "mean_difference": 0.325, "mean_absolute_difference_as_percent_of_the_mean_size": 19.2, "mean_absolute_difference_in_changes_between_members_as_percent_of_their_mean_size": 28.9}, "RPBE-D3 against r²SCAN+rVV10": {"on_each_member's_sign": {"agree": 4, "disagree": 0}, "on_each_pair's_order": {"agree": 5, "disagree": 0, "too_close_to_tell": 1}, "mean_difference": 0.508, "mean_absolute_difference_as_percent_of_the_mean_size": 29.9, "mean_absolute_difference_in_changes_between_members_as_percent_of_their_mean_size": 49.0}, "HSE06-D3 against r²SCAN+rVV10": {"on_each_member's_sign": {"agree": 4, "disagree": 0}, "on_each_pair's_order": {"agree": 6, "disagree": 0}, "mean_difference": -0.04, "mean_absolute_difference_as_percent_of_the_mean_size": 2.4, "mean_absolute_difference_in_changes_between_members_as_percent_of_their_mean_size": 13.4}, "ωB97M-V against r²SCAN+rVV10": {"on_each_member's_sign": {"agree": 4, "disagree": 0}, "on_each_pair's_order": {"agree": 6, "disagree": 0}, "mean_difference": -0.025, "mean_absolute_difference_as_percent_of_the_mean_size": 2.4, "mean_absolute_difference_in_changes_between_members_as_percent_of_their_mean_size": 16.5}}}]}